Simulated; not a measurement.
{"formula": "CdAu2O4", "space_group": "I4_1/a", "property": "Bader charges", "method": {"name": "r²SCAN, with Bader's analysis of the density", "program": "our DFT code", "known_error": "In our tests on over 100 crystals, our DFT code's and VASP's mean charges of an element differed by 0.01 e in the median, and by about 0.3 e at most, in perchlorates, where our DFT code's match a calculation with all the electrons."}, "notes": ["A Bader charge is not an oxidation state: in a salt it's usually smaller, and in an alloy it also counts how the atoms share the space.", "Our own script averages the atoms' charges, and gives any maximum of the density on a bond between two like atoms of a non-metal or metalloid to those atoms.", "The values leave out spin–orbit coupling.", "The remaining notes are on the crystal's structure and ground state.", "The gap of an oxide of Zn, Cd, In or tetravalent Sn in r²SCAN is often half the real one."], "structure": {"origin_choice": 2, "cell": {"a": 5.941, "c": 10.09}, "sites": [["Cd", "4a", 0, 0.25, 0.125], ["Au", "8d", 0, 0, 0.5], ["O", "16f", 0.1634, 0.0482, 0.3281]], "relaxed_in": "r²SCAN", "starting_structure": "a guess, made by putting other elements into another crystal's structure, and relaxing or resizing it with learned potentials"}, "values": {"mean_charges_e": {"Cd": 1.39, "Au": 1.14, "O": -0.92}, "mean_basin_volumes_Å3": {"Cd": 14.2, "Au": 15.1, "O": 11.2}}, "ground_state": {"method": "r²SCAN", "program": "our DFT code", "energy_above_hull_meV_per_atom": 0, "magnetic_order": "none"}, "run_times": {"this_property": ["Our DFT code, r²SCAN single point with Bader charges (14 atoms, 245 k-points): 24 s on 4 vCPUs (Intel Xeon)."]}}